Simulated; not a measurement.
{"series": "Mg at the Σ7 (21-30)[0001] symmetric tilt boundary of hcp metals", "what_changes": "the host", "about": "These values are gathered from the members' own records, and the series may have further members that aren't given here. A pair of members is compared in the methods that have both. The methods disagree on it if two put it in opposite orders, each by more than any stated margin, and it's otherwise too close to tell if one is within that margin. Signs are counted likewise. A percentage is null where the mean size is within the margin. Agreement between methods doesn't show that they're right.", "quantities": [{"quantity": "segregation energy, in eV: the guest's lowest form at the boundary less its lowest in the bulk, so negative where it's bound", "methods_and_checks": [{"for": ["Co"], "about": "In our tests on 14 cases in metals, twice the area moved the lowest segregation energy by 0.04 eV on average (6% of the mean size, and at most 0.20 eV), and the change in the work of separation by 0.05 eV on average (5% of the mean size, and at most 0.39 eV). Harder searches on other potentials found a form over 0.05 eV lower, in the bulk or at the boundary, in none of 40 random cases, and on the faces in 1 of 40. This sort missed its lab check, of segregation energies in metals. Differences between guests' enthalpies in one metal were off by 0.43 eV, or 139% of their measured size. The median of three of our higher-energy boundaries stood for a polycrystal. Ours is the lowest site's energy at 0 K, while a measurement is made hot, and averages over many sites."}, {"for": ["Ru"], "about": "r²SCAN relaxations, from a learned potential's search, with the other methods as single points on those structures, scaled to their own lattices. They're at 0 K, with one guest in a small periodic cell. In our tests on 14 cases in metals, twice the area moved the lowest segregation energy by 0.04 eV on average (6% of the mean size, and at most 0.20 eV), and the change in the work of separation by 0.05 eV on average (5% of the mean size, and at most 0.39 eV). Harder searches on other potentials found a form over 0.05 eV lower, in the bulk or at the boundary, in none of 40 random cases, and on the faces in 1 of 40. This sort missed its lab check, of segregation energies in metals. Differences between guests' enthalpies in one metal were off by 0.43 eV, or 139% of their measured size. The median of three of our higher-energy boundaries stood for a polycrystal. Ours is the lowest site's energy at 0 K, while a measurement is made hot, and averages over many sites."}], "members": [{"member": "Co"}, {"member": "Ru", "r²SCAN": -1.65, "PBEsol": -1.71, "RPBE": -1.58}]}, {"quantity": "change in the ideal work of separation, in eV for each guest, when the boundary is parted into two free faces, with the guest in its lowest form on or just under either face", "methods_and_checks": [{"for": ["Co"], "about": "In our tests on 14 cases in metals, twice the area moved the lowest segregation energy by 0.04 eV on average (6% of the mean size, and at most 0.20 eV), and the change in the work of separation by 0.05 eV on average (5% of the mean size, and at most 0.39 eV). Harder searches on other potentials found a form over 0.05 eV lower, in the bulk or at the boundary, in none of 40 random cases, and on the faces in 1 of 40. This sort passed its lab check, of the sign of a guest's effect on cohesion in metals. Most of those measurements are loose, and the size of the change is unchecked."}, {"for": ["Ru"], "about": "r²SCAN relaxations, from a learned potential's search, with the other methods as single points on those structures, scaled to their own lattices. They're at 0 K, with one guest in a small periodic cell. In our tests on 14 cases in metals, twice the area moved the lowest segregation energy by 0.04 eV on average (6% of the mean size, and at most 0.20 eV), and the change in the work of separation by 0.05 eV on average (5% of the mean size, and at most 0.39 eV). Harder searches on other potentials found a form over 0.05 eV lower, in the bulk or at the boundary, in none of 40 random cases, and on the faces in 1 of 40. This sort passed its lab check, of the sign of a guest's effect on cohesion in metals. Most of those measurements are loose, and the size of the change is unchecked."}], "members": [{"member": "Co"}, {"member": "Ru", "note": "In r²SCAN, PBEsol and RPBE, on the faces, the cell without the guest is magnetic, which may be an artefact.", "r²SCAN": -0.67, "PBEsol": -0.94, "RPBE": -0.63}]}]}